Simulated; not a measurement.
{"property": "how strain changes a point defect's energies", "host": "rhombohedral LaAlO3", "formula": "LaAlO3", "defect": "a vacancy of Al paired with an interstitial H", "symbol": "v_Al–H_i", "method": "Plane-wave PAW DFT, in a supercell of 160 sites with one k-point away from Γ, Gaussian smearing of 0.01 eV and no symmetry, at 0 K and without vibrations, dispersion or spin–orbit coupling. Each charge starts from its own lowest site, structure and spin, which a search of many sites, rebonded shapes and random moves had found in r²SCAN and HSE06, without strain and with an older build. HSE06 relaxed the atoms to 0.005 eV/Å without strain, and to 0.01 at each strain of the series. DD-r²SCAN and r²SCAN each moved the atoms again, without strain. Each method has its own lattice and elastic constants, and its cutoff's middle is 510 eV in HSE06, 570 eV in DD-r²SCAN and 570 eV in r²SCAN. DD-r²SCAN is a dielectric-dependent global hybrid on r²SCAN, whose 22.6% of exact exchange is the inverse of r²SCAN's optical permittivity. Each relaxed cell was searched for lower electronic states. A strained one starts from the unstrained structure and magnetic order, so another form may come lower under strain. Dipoles come from the stress less the perfect supercell's, averaged over the defect's own symmetry. Charged formation energies have Kumagai and Oba's correction, with r²SCAN's static permittivity and its slope in the strain. Their dipoles take the band edge's own slope, in place of the program's estimated offset.", "known_error": "Against measurements, and as a share of their mean size, HSE06 missed the volumes of 12 dopants in Si, Ge, GaAs and diamond by 20% on average, the pressure shifts of 16 levels in Si, Ge, GaAs and InP by 19%, and the traceless dipoles of 6 defects in Si and diamond by 26%, with every clear sign right. Most of those levels' shifts are largely the band's own. No other host was checked, and so no oxide or nitride.", "definitions": "Strain and stress are positive in tension. The conventional cell's a lies along x and its b in the plane of x and y, and tensors are listed as xx, yy, zz, yz, xz and xy. The elastic dipole is minus the formation energy's slope in the strain, with the atoms' chemical potentials fixed. The relaxation volume is that energy's slope in the pressure, where 1 Å³ is 6.24 meV/GPa. It's the crystal's change of volume at a fixed number of sites. An atom's listed neighbours are only its nearest, and may leave out bonds that are over about a tenth longer. So these volumes and the series leave out the new site that a vacancy's atom may take elsewhere, which its formation volume and enthalpy would include. A charged defect's values depend on where its electrons go, and have the Fermi level tied to the valence band's top unless they name the conduction band. Where a strain splits either edge, dipoles and slopes take its mean, while the series takes the highest valence state and the lowest conduction one. Under biaxial strain the crystal is a film on the named plane with a free face, and under uniaxial stress a bar along the named direction with free sides, both by linear elasticity. Slopes are for the printed orientation under each equivalent plane or direction. The series takes at each sign the one that lowers the energy most, as if the defect could turn. The values hold only for the printed form and its copies under the host's symmetry. Any form on an unlike site or along an unlike bond wasn't strained, though it can lie close in energy and have slopes of the other sign.", "notes": ["This host's stress is far from linear in a strain of 1%, so its elastic constants, and the volumes and slopes that rest on them, are rough.", "By the search it can also take the charge 0, +1 and +2, at which it wasn't strained.", "At a biaxial strain of -2% in HSE06, the charge -2 may have changed its form, as an atom moved 0.48 Å and its energy is 230 meV higher than the stresses account for.", "The series has no value for the charge -2 at a biaxial strain of -1%, since the whole supercell distorted, so the strained host may not be stable around it."], "host_crystal": {"space_group": "R-3c", "a_b_c_Å": {"HSE06": [5.359, 5.359, 13.07], "DD-r²SCAN": [5.341, 5.341, 13.046], "r²SCAN": [5.369, 5.369, 13.111]}, "volume_per_atom_Å3": {"HSE06": 10.83, "DD-r²SCAN": 10.74, "r²SCAN": 10.91}, "bulk_modulus_GPa": {"HSE06": 200, "DD-r²SCAN": 211, "r²SCAN": 200}, "elastic_constants_in_HSE06_GPa": {"C11": 333, "C12": 166, "C13": 95, "C14": 47, "C24": -47, "C33": 425, "C44": 115, "C56": 47, "C66": 83}, "band_gap_eV": {"HSE06": 5.46, "DD-r²SCAN": 6.22, "r²SCAN": 4.39}, "gap_under_pressure_meV_per_GPa": {"HSE06": -9.1, "DD-r²SCAN": -8.3, "r²SCAN": -5.9}, "dipole_to_add_per_unit_charge_for_the_conduction_band_in_HSE06_eV": [-3.9, -3.9, 2.6, 0.0, 0.0, 0.0]}, "states": [{"charge": -2, "net_spin_μB": 0, "structure_in_HSE06": {"point_group_within_0.1_Å": "1", "in_words": "One H lies between the sites, with 1 O at 0.98 Å. A site of Al, which in the perfect crystal has 6 neighbours at a mean 1.90 Å, is empty, with 6 O at 1.91 to 2.05 Å from its middle.", "nearest_atoms_Å": ["H -0.34 0.25 -0.25", "O -1.10 0.37 -0.85", "O 0.11 1.45 1.37", "O 1.88 -0.90 1.40", "O -1.02 -1.22 1.39", "O 1.67 0.79 -0.93", "O 0.53 -1.89 -0.93"]}, "Bader_charges_and_volumes_in_HSE06": "H +0.66 e and 1.4 Å³; the perfect host's Al +2.59 e and 3.1 Å³; the perfect host's La +2.19 e and 16.3 Å³; the perfect host's O -1.59 e and 11.6 Å³", "elastic_dipole_eV": {"HSE06": [8.1, 11.3, 8.6, 0.2, -2.9, 0.5], "DD-r²SCAN": [7.9, 10.7, 8.8, 0.4, -2.7, 0.6], "r²SCAN": [7.5, 10.4, 8.2, 0.2, -2.5, 0.4]}, "relaxation_volume_Å3": {"HSE06": 7.5, "DD-r²SCAN": 6.9, "r²SCAN": 7.0}, "relaxation_volume_with_the_Fermi_level_at_the_conduction_band_Å3": {"HSE06": 10.4, "DD-r²SCAN": 9.6, "r²SCAN": 8.8}, "slopes_of_the_formation_energy": {"meV_per_%_of_biaxial_strain": {"(0 0 1)": {"HSE06": -156, "DD-r²SCAN": -147, "r²SCAN": -142}}, "meV_per_%_of_strain_under_uniaxial_stress": {"[1 0 0]": {"HSE06": -9, "DD-r²SCAN": -11, "r²SCAN": -8}, "[1 1 0]": {"HSE06": -70, "DD-r²SCAN": -69, "r²SCAN": -63}, "[0 1 0]": {"HSE06": -24, "DD-r²SCAN": -23, "r²SCAN": -25}}}}], "agreement_of_the_methods": "Each of the defect's volumes and slopes has 3 methods. Of the 6 that aren't close to zero, they agree on every sign, and their range is a median 9% of the largest size.", "series_in_HSE06": {"hydrostatic_pressure": {"volume_change_%": [-1.5, 0.0, 1.5], "pressure_GPa": [3.1, 0.0, -2.89], "band_gap_eV": [5.426, 5.456, 5.486], "charge_-2": {"change_in_formation_energy_meV": [132, 0, -146], "mean_distance_from_H_to_its_1_nearest_O_Å": [0.976, 0.976, 0.975], "mean_distance_from_an_empty_site_of_Al_to_its_neighbours_Å": [1.996, 2.017, 2.039]}}, "biaxial_strain_on_(0 0 1)": {"strain_%": [-2.0, -1.0, 0.0, 1.0, 2.0], "stress_GPa": [-9.81, -4.72, 0.0, 4.4, 8.5], "volume_change_per_unit_strain": 1.55, "band_gap_eV": [5.244, 5.36, 5.456, 5.516, 5.526], "rise_of_the_valence_top_beyond_its_mean_slope_meV": [13, 3, 0, 23, 87], "charge_-2": {"change_in_formation_energy_meV": [119, null, 0, -225, -580], "mean_distance_from_H_to_its_1_nearest_O_Å": [0.978, null, 0.976, 0.976, 0.977], "mean_distance_from_an_empty_site_of_Al_to_its_neighbours_Å": [1.978, null, 2.017, 2.044, 2.073]}}, "uniaxial_stress_along_[1 0 0]_unless_another_is_named": {"strain_%": [-1.0, 0.0, 1.0], "stress_GPa": [-2.82, 0.0, 3.0], "volume_change_per_unit_strain": 0.34, "band_gap_eV": [4.99, 5.456, 5.163], "rise_of_the_valence_top_beyond_its_mean_slope_meV": [78, 0, 32], "charge_-2": {"direction": ["[1 0 0]", null, "[1 1 0]"], "change_in_formation_energy_meV": [-162, 0, -141], "mean_distance_from_H_to_its_1_nearest_O_Å": [0.976, 0.976, 0.975], "mean_distance_from_an_empty_site_of_Al_to_its_neighbours_Å": [2.013, 2.017, 2.024]}}}, "run_times": ["HSE06 relaxation and search for lower states of the perfect supercell, in the DFT code (160 atoms): 37 s on one H200.", "HSE06 relaxation and search for lower states, in the DFT code (160 atoms): 35 s on one H200.", "HSE06 relaxations and searches for lower states under strain of the perfect supercell, in the DFT code, 4 runs (160 atoms): 50 to 96 s each on one H200.", "HSE06 relaxations and searches for lower states under strain, in the DFT code (160 atoms): 219 s on one H200.", "DD-r²SCAN relaxation and search for lower states of the perfect supercell, in the DFT code (160 atoms): 49 s on one H200.", "DD-r²SCAN relaxation and search for lower states, in the DFT code (160 atoms): 41 s on one H200.", "r²SCAN relaxation and search for lower states of the perfect supercell, in the DFT code (160 atoms): 339 s on 8 vCPUs (AMD EPYC).", "r²SCAN relaxation and search for lower states, in the DFT code (160 atoms): 344 s on 8 vCPUs (Intel Xeon)."]}